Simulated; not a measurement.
{"formula": "YCu2GaGe", "space_group": "P4/nmm", "property": "Bader charges", "method": {"name": "r²SCAN, with Bader's analysis of the density", "program": "our DFT code", "known_error": "In our tests on over 100 crystals, our DFT code's and VASP's mean charges of an element differed by 0.01 e in the median, and by about 0.3 e at most, in perchlorates, where our DFT code's match a calculation with all the electrons."}, "notes": ["Sites are numbered by element in the order of the structure's list, and are given only where an element's atoms differ by 0.05 e or more.", "A Bader charge is not an oxidation state: in a salt it's usually smaller, and in an alloy it also counts how the atoms share the space.", "Our own script averages the atoms' charges, and gives any maximum of the density on a bond between two like atoms of a non-metal or metalloid to those atoms.", "Electrons between the atoms, as in an electride, count as an atom's unless the density has a maximum there."], "values": {"mean_charges_e": {"Y": 1.73, "Cu": -0.44, "Ga": -0.12, "Ge": -0.72}, "charges_of_unlike_sites_e": {"Cu1": -0.21, "Cu2": -0.68}, "mean_basin_volumes_Å3": {"Y": 15.6, "Cu": 15.3, "Ga": 17.0, "Ge": 19.8}}, "structure": {"origin_choice": 2, "cell": {"a": 4.036, "c": 10.206}, "sites": [["Y", "2c", 0.25, 0.25, 0.2437], ["Cu", "2a", 0.75, 0.25, 0], ["Cu", "2c", 0.25, 0.25, 0.6364], ["Ga", "2b", 0.75, 0.25, 0.5], ["Ge", "2c", 0.25, 0.25, 0.8659]], "relaxed_in": "r²SCAN", "starting_structure": "a guess, made by putting other elements into another crystal's structure, and relaxing or resizing it with learned potentials"}, "ground_state": {"method": "r²SCAN", "program": "our DFT code", "energy_above_hull_meV_per_atom": 0, "magnetic_order": "none"}, "run_times": {"this_property": ["Our DFT code, r²SCAN single point with Bader charges (10 atoms, 576 k-points): 36 s on 4 vCPUs (AMD EPYC)."]}}